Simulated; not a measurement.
{"material": "Fd-3m ZnAl₂S₄(110) on Cmc2₁ HfGeTe₄(010)", "family": "junctions of semiconductors and insulators", "design": {"substrate": "HfGeTe4", "film": "ZnAl2S4", "fit": 1}, "method": "One abrupt interface between two stoichiometric slabs in vacuum, at 0 K, with the film strained to the substrate. Indices are on the axes of each space group's standard setting. Each crystal was relaxed beforehand in r²SCAN+rVV10 in VASP. The learned potential PET-MAD ranked its faces and endings, and with D3 chose the arrangement, and but for magnetic metals and some other magnets set the film's thinning and inner displacements and each slab's far face, which DFT holds as they are. r²SCAN+rVV10 in our DFT code (PAW, 480 eV, dipole correction) relaxed up to 6 Å on each side of the interface, and the same atoms of each slab alone, for up to three pairs of endings. The values are those of the pair with the highest work of separation less the cost of its two cuts, which is the potential's less what the bare slabs gain in DFT. Band edges are those of the unstrained bulk crystals in HSE06, plus any spin–orbit shift from r²SCAN in VASP, lined up by the atoms' potentials in each slab's middle, and followed to the interface along any field there.", "check_against_measurements": {"summary": "The valence offsets were compared with published measurements on 103 pairs, whatever face was measured, and the conduction offsets on 40, many of them derived from measured gaps. They were 0.91 and 0.93 eV off (root mean square). Half of the valence offsets were within 0.38 eV, but 19 missed by over 1 eV, and the worst by 3.9 eV. Sorted afterwards, those with a face that is said to be made neutral by a partly filled plane, or with a warning of a field, did no better than predicting no change, and those with a gap of over 6 eV were about 1.2 eV off. The work and the dipole are unchecked. About a fifth of the library was added after this comparison: most of its magnets, ordered alloys and semimetals, every crystal of over 24 atoms, and those with Pr, Nd or a noble gas.", "properties": {"valence offset": {"bar": "missed, with a mean error in a change of 0.92 eV, against a bar of 0.35 and 1.76 for predicting no change", "least_change_taken_as_resolved": "0.95 eV"}, "conduction offset": {"bar": "missed, with a mean error in a change of 0.70 eV, against a bar of 0.35 and 1.42 for predicting no change", "least_change_taken_as_resolved": "0.95 eV"}}}, "known_limit": "Our DFT code often warns that a k-mesh, which is shifted off Γ, lacks the crystal's symmetry. For 107 bulk crystals with that warning, the HSE06 gaps were within 0.1 eV of VASP's. Its effect on the slabs is untested.", "warnings": ["Spin–orbit coupling may close or invert HfGeTe₄'s gap, which these edges don't allow for, so they may be out by a few tenths of an eV.", "Nothing tests how far the two crystals would react in time, or whether this interface could be grown. Other faces, endings or oxygen contents can give very different values."], "caution": "Some of these results are doubtful; see the notes after them.", "substrate": {"formula": "HfGeTe4", "space_group": "Cmc2_1", "lattice_lengths_A": [3.98, 16.195, 11.036], "face": "(010)", "cells_in_the_ending": 1, "outer_planes_before_relaxing": "Te, Te at 1.3 Å, Te at 1.6 Å, Hf at 2.2 Å", "on_the_relaxed_bare_face": "each element's outermost atom lies at a depth of 0.0 Å for Te, 2.1 Å for Hf and 3.3 Å for Ge", "hse06_gap_eV": 0.65, "r2scan_rvv10_gap_without_spin_orbit_coupling_eV": 0.48, "spin_orbit_coupling_included": true, "bare_ionisation_energy_eV": 4.66, "bare_electron_affinity_eV": 4.01}, "film": {"formula": "ZnAl2S4", "space_group": "Fd-3m", "lattice_lengths_A": [9.982, 9.982, 9.982], "face": "(110)", "cells_in_the_ending": 1, "outer_planes_before_relaxing": "AlS₂, Zn₂Al₂S₄ at 1.9 Å (the cut goes through a plane of Al₂S₄, and leaves it partly filled, with AlS₂)", "on_the_relaxed_bare_face": "each element's outermost atom lies at a depth of 0.0 Å for S, 0.9 Å for Al and 1.9 Å for Zn", "note": "The lattice lengths are the unstrained crystal's, and the bare levels the strained film's.", "hse06_gap_eV": 3.41, "r2scan_rvv10_gap_without_spin_orbit_coupling_eV": 2.87, "spin_orbit_coupling_included": true, "bare_ionisation_energy_eV": 7.13, "bare_electron_affinity_eV": 3.72}, "fit": "2 cells of ZnAl₂S₄(110) on 3 of HfGeTe₄(010), with [1-12] along [10-1], in 131.8 Å² and 276 atoms; the film is strained by −2.3% and −4.3% in the plane and +2.5% along its normal", "values": {"valence_offset_eV": -2.52, "conduction_offset_eV": 0.24, "work_of_separation_J_per_m2": 0.16, "shortest_distance_across_A": 3.36, "interface_dipole_eV": -0.05, "alignment": "straddling (type I), with the lower conduction edge in HfGeTe₄ and the higher valence edge in HfGeTe₄"}, "standard_errors": {}, "definitions": {"valence_offset_eV": "The film's valence edge less the substrate's.", "conduction_offset_eV": "The film's conduction edge less the substrate's.", "work_of_separation_J_per_m2": "The energy to part the interface into two relaxed slabs, with the film still strained.", "shortest_distance_across_A": "The shortest distance between an atom of the substrate and one of the film.", "interface_dipole_eV": "How far joining raises the film's levels against the substrate's, from where a common vacuum level puts them."}, "search": ["the learned potential PET-MAD, with D3's dispersion, relaxed 32 placings, and has a work of separation of 0.18 J/m² for this one", "HfGeTe₄ ends, before relaxing and in one cell of its face, in Te, Te at 1.3 Å, Te at 1.6 Å, Hf at 2.2 Å", "ZnAl₂S₄ ends, before relaxing and in one cell of its face, in AlS₂, Zn₂Al₂S₄ at 1.9 Å (the cut goes through a plane of Al₂S₄, and leaves it partly filled, with AlS₂)"], "other_endings": [], "bonding": "shortest distance across 3.36 Å (S–Te, the film's atom first); contacts within 1.17 times their covalent radii and 0.7 Å of both atoms' shortest: none", "structure": {"cell_A": [[3.98, 11.036, 0.0], [-11.941, 0.0, 0.0], [0.0, 0.0, 61.44]], "symbols": "Te Te Te Hf Te Ge Ge Te Hf Te Te Te Te Te Te Hf Te Ge Ge Te Hf Te Te Te Te Te Te Hf Te Ge Ge Te Hf Te Te Te Te Te Te Hf Te Ge Ge Te Hf Te Te Te Te Te Te Hf Te Ge Ge Te Hf Te Te Te Te Te Te Hf Te Ge Ge Te Hf Te Te Te Te Te Te Hf Te Ge Ge Te Hf Te Te Te Te Te Te Hf Te Ge Ge Te Hf Te Te Te Te Te Te Hf Te Ge Ge Te Hf Te Te Te S Al S Zn Zn Al Al S S S S S S Al Al S S Zn Zn Al Al S S S S S S Al Al S S Zn Zn Al Al S S S S S S Al Al S S Zn Zn Al Al S S S S S S Al Al S S Zn Zn Al Al S S S S S S Al Al S S Zn Zn Al Al S S S S S Al S S Al S Zn Zn Al Al S S S S S S Al Al S S Zn Zn Al Al S S S S S S Al Al S S Zn Zn Al Al S S S S S S Al Al S S Zn Zn Al Al S S S S S S Al Al S S Zn Zn Al Al S S S S S S Al Al S S Zn Zn Al Al S S S S S Al S", "substrate_atoms": 108, "positions_from_the_learned_potential_A": [[-3.98, 10.69, 6.8], [-3.98, 2.1, 8.05], [-5.98, 8.02, 8.39], [-5.97, 0.03, 8.93], [-5.97, 4.68, 10.06], [-3.98, 7.64, 10.15], [-5.97, 2.11, 10.83], [-3.98, 10.21, 10.94], [-7.96, 5.53, 12.06], [-7.96, 2.52, 12.58], [-5.97, 7.59, 12.89], [-5.97, 5.19, 14.22], [-5.97, 10.71, 14.84], [-5.97, 2.07, 16.17], [-3.98, 8.04, 16.48], [-3.98, 0.01, 17.01], [-7.96, 4.68, 18.15], [-5.97, 7.61, 18.23], [-3.98, 2.09, 18.93], [-5.97, 10.2, 19.01], [-5.97, 5.53, 20.15], [-5.97, 2.52, 20.68], [-7.96, 7.59, 20.99], [-3.98, 5.19, 22.32], [-3.98, 10.71, 22.94], [-3.98, 2.07, 24.27], [-5.97, 8.04, 24.58], [-1.99, 11.03, 25.09], [-5.97, 4.67, 26.19], [-3.99, 7.62, 26.32], [-5.98, 2.11, 27.0], [-3.98, 10.19, 27.11], [-7.99, 5.54, 28.22], [-7.97, 2.5, 28.74], [-5.99, 7.56, 29.13], [-5.98, 5.08, 30.28], [0.0, 10.69, 6.8], [0.0, 2.1, 8.05], [-2.0, 8.02, 8.39], [-1.99, 0.03, 8.93], [-1.99, 4.68, 10.06], [-0.0, 7.64, 10.15], [-1.99, 2.11, 10.83], [-0.0, 10.21, 10.94], [-3.98, 5.53, 12.06], [-3.98, 2.52, 12.58], [-1.99, 7.59, 12.89], [-1.99, 5.19, 14.22], [-1.99, 10.71, 14.84], [-1.99, 2.07, 16.17], [-0.0, 8.04, 16.48], [-0.0, 0.01, 17.01], [-3.98, 4.68, 18.15], [-1.99, 7.61, 18.23], [-0.0, 2.09, 18.93], [-1.99, 10.2, 19.01], [-1.99, 5.53, 20.15], [-1.99, 2.52, 20.68], [-3.98, 7.59, 20.99], [-0.0, 5.19, 22.32], [-0.0, 10.71, 22.94], [-0.0, 2.07, 24.27], [-1.99, 8.04, 24.58], [-1.99, 0.0, 25.1], [-1.96, 4.67, 26.23], [0.0, 7.62, 26.33], [-1.96, 2.1, 27.03], [-0.01, 10.2, 27.1], [-3.98, 5.5, 28.21], [-3.98, 2.47, 28.77], [-2.02, 7.56, 29.11], [-1.93, 5.11, 30.34], [-7.96, 10.69, 6.8], [-7.96, 2.1, 8.05], [1.98, 8.02, 8.39], [-9.95, 0.03, 8.93], [-9.95, 4.68, 10.06], [-7.96, 7.64, 10.15], [-9.95, 2.11, 10.83], [-7.96, 10.21, 10.94], [0.0, 5.53, 12.06], [0.0, 2.52, 12.58], [1.99, 7.59, 12.89], [-9.95, 5.19, 14.22], [1.99, 10.71, 14.84], [-9.95, 2.07, 16.17], [-7.96, 8.04, 16.48], [-7.96, 0.01, 17.01], [0.0, 4.68, 18.15], [1.99, 7.61, 18.23], [-7.96, 2.09, 18.93], [1.99, 10.2, 19.01], [1.99, 5.53, 20.15], [-9.95, 2.52, 20.68], [0.0, 7.59, 20.99], [-7.96, 5.19, 22.32], [-7.96, 10.71, 22.94], [-7.96, 2.07, 24.27], [1.99, 8.04, 24.58], [-5.97, 11.03, 25.09], [-9.95, 4.68, 26.21], [-7.97, 7.64, 26.34], [-9.94, 2.1, 26.99], [-7.95, 10.21, 27.1], [0.05, 5.53, 28.25], [0.05, 2.5, 28.78], [1.92, 7.68, 28.95], [-9.79, 5.39, 30.48], [-6.59, 9.16, 54.64], [-8.22, 8.04, 53.82], [-6.14, 1.18, 54.1], [-5.49, 9.9, 52.77], [-5.5, 5.82, 51.92], [0.63, 7.67, 52.26], [-1.64, 10.78, 52.27], [-3.54, 1.01, 52.28], [-3.25, 9.26, 52.53], [2.52, 9.19, 52.28], [-1.36, 6.69, 52.54], [1.7, 6.62, 50.53], [-0.43, 9.28, 50.85], [-2.34, 7.95, 50.82], [-8.29, 7.97, 50.47], [-6.38, 9.3, 50.49], [-4.22, 6.65, 50.4], [0.53, 9.93, 48.83], [0.57, 5.87, 48.65], [-5.31, 8.01, 48.78], [-3.3, 5.2, 48.77], [-1.49, 6.69, 48.81], [2.74, 9.3, 48.74], [-3.28, 9.18, 48.81], [-3.34, 1.17, 48.74], [-4.28, 6.63, 47.12], [-2.4, 3.78, 47.12], [-4.33, 2.45, 46.97], [-2.34, 7.96, 46.97], [-0.41, 9.3, 46.82], [1.69, 6.63, 46.82], [-1.39, 4.47, 45.16], [-5.29, 5.95, 45.16], [0.64, 7.97, 45.16], [-1.35, 10.72, 45.16], [-3.46, 1.13, 45.16], [-3.21, 9.28, 45.16], [2.67, 9.21, 45.16], [-1.38, 6.72, 45.16], [-6.27, 1.11, 43.5], [-0.41, 9.3, 43.5], [-2.34, 7.96, 43.36], [-4.33, 2.45, 43.35], [-2.4, 3.78, 43.21], [-4.28, 6.63, 43.21], [0.6, 9.98, 41.55], [-7.28, 0.43, 41.55], [-5.33, 7.97, 41.55], [-3.34, 5.2, 41.55], [-1.47, 6.65, 41.55], [2.76, 9.28, 41.55], [-3.3, 9.21, 41.55], [-3.37, 1.2, 41.55], [-4.28, 6.63, 39.88], [-6.38, 9.3, 39.89], [-4.33, 2.45, 39.74], [-2.34, 7.96, 39.74], [-0.41, 9.3, 39.59], [-6.27, 1.11, 39.59], [-5.43, 9.93, 37.89], [-5.4, 5.87, 38.07], [0.66, 8.01, 37.94], [-1.3, 10.72, 37.94], [-3.48, 1.18, 37.89], [-3.23, 9.31, 37.96], [2.69, 9.17, 37.89], [-1.35, 6.7, 37.95], [-6.2, 1.16, 36.3], [-0.4, 9.31, 36.22], [-2.32, 7.99, 36.23], [-4.3, 2.44, 35.89], [-6.42, 9.25, 35.88], [-4.26, 6.62, 36.18], [0.49, 9.92, 33.99], [-7.45, 0.33, 34.76], [-5.37, 7.67, 34.48], [-3.59, 5.29, 34.45], [-1.53, 6.55, 34.39], [2.71, 9.22, 34.18], [-3.44, 9.21, 34.44], [-3.34, 1.19, 34.16], [-4.16, 6.77, 32.66], [-2.24, 8.09, 32.87], [-0.61, 9.25, 32.09], [-2.61, 3.64, 54.64], [-4.24, 2.52, 53.82], [1.82, 6.7, 54.1], [-1.51, 4.39, 52.77], [-1.52, 0.3, 51.92], [-7.34, 2.15, 52.26], [-9.6, 5.26, 52.27], [-7.52, 6.53, 52.28], [0.73, 3.74, 52.53], [-5.44, 3.67, 52.28], [-9.32, 1.17, 52.54], [-6.26, 1.1, 50.53], [-8.39, 3.76, 50.85], [-10.3, 2.43, 50.82], [-4.31, 2.46, 50.47], [-2.4, 3.78, 50.49], [-0.24, 1.14, 50.4], [-7.43, 4.42, 48.83], [-7.39, 0.35, 48.65], [-1.33, 2.49, 48.78], [-7.28, 10.72, 48.77], [-9.45, 1.17, 48.81], [-5.22, 3.78, 48.74], [0.7, 3.66, 48.81], [-7.32, 6.69, 48.74], [-0.3, 1.11, 47.12], [-6.38, 9.3, 47.12], [-8.31, 7.96, 46.97], [-10.3, 2.45, 46.97], [-8.37, 3.78, 46.82], [-6.27, 1.11, 46.82], [-5.37, 9.98, 45.16], [-1.31, 0.43, 45.16], [-7.32, 2.45, 45.16], [-9.31, 5.2, 45.16], [-7.44, 6.65, 45.16], [0.77, 3.76, 45.16], [-5.29, 3.69, 45.16], [-9.34, 1.2, 45.16], [1.69, 6.63, 43.5], [-8.37, 3.78, 43.5], [-10.3, 2.45, 43.36], [-8.31, 7.96, 43.35], [-6.38, 9.3, 43.21], [-0.3, 1.11, 43.21], [-7.36, 4.47, 41.55], [0.68, 5.95, 41.55], [-1.35, 2.45, 41.55], [-7.32, 10.72, 41.55], [-9.43, 1.13, 41.55], [-5.2, 3.76, 41.55], [0.68, 3.69, 41.55], [-7.35, 6.72, 41.55], [-0.3, 1.11, 39.88], [-2.4, 3.78, 39.89], [-8.31, 7.96, 39.74], [-10.3, 2.45, 39.74], [-8.37, 3.78, 39.59], [1.69, 6.63, 39.59], [-1.45, 4.42, 37.9], [-1.43, 0.34, 38.07], [-7.29, 2.49, 37.94], [-9.27, 5.2, 37.95], [-7.47, 6.68, 37.89], [0.75, 3.78, 37.95], [-5.26, 3.67, 37.88], [-9.3, 1.17, 37.97], [1.73, 6.63, 36.31], [-8.38, 3.77, 36.23], [-10.29, 2.44, 36.25], [-8.33, 7.91, 35.89], [-2.39, 3.78, 35.85], [-0.3, 1.1, 36.17], [-7.4, 4.37, 34.08], [0.49, 5.82, 34.74], [-1.35, 2.16, 34.44], [-7.63, 10.73, 34.47], [-9.53, 0.95, 34.5], [-5.18, 3.74, 34.14], [0.56, 3.67, 34.35], [-7.36, 6.67, 34.14], [-0.17, 1.1, 32.6], [-10.22, 2.38, 32.91], [-8.37, 3.29, 32.23]], "relaxed_positions_A": [[-3.98, 10.69, 6.8], [-3.98, 2.1, 8.05], [-5.98, 8.02, 8.39], [-5.97, 0.03, 8.93], [-5.97, 4.68, 10.06], [-3.98, 7.64, 10.15], [-5.97, 2.11, 10.83], [-3.98, 10.21, 10.94], [-7.96, 5.53, 12.06], [-7.96, 2.52, 12.58], [-5.97, 7.59, 12.89], [-5.97, 5.19, 14.22], [-5.97, 10.71, 14.84], [-5.97, 2.07, 16.17], [-3.98, 8.04, 16.48], [-3.98, 0.01, 17.01], [-7.96, 4.68, 18.15], [-5.97, 7.61, 18.23], [-3.98, 2.09, 18.93], [-5.97, 10.2, 19.01], [-5.97, 5.53, 20.15], [-5.97, 2.52, 20.68], [-7.96, 7.59, 20.99], [-3.98, 5.19, 22.32], [-3.98, 10.71, 22.94], [-3.98, 2.07, 24.27], [-5.97, 8.04, 24.58], [-1.99, 11.04, 25.1], [-5.98, 4.68, 26.22], [-3.99, 7.61, 26.32], [-5.98, 2.1, 27.02], [-3.97, 10.2, 27.1], [-7.98, 5.54, 28.23], [-7.98, 2.51, 28.75], [-5.98, 7.56, 29.14], [-6.0, 5.08, 30.31], [0.0, 10.69, 6.8], [0.0, 2.1, 8.05], [-2.0, 8.02, 8.39], [-1.99, 0.03, 8.93], [-1.99, 4.68, 10.06], [-0.0, 7.64, 10.15], [-1.99, 2.11, 10.83], [-0.0, 10.21, 10.94], [-3.98, 5.53, 12.06], [-3.98, 2.52, 12.58], [-1.99, 7.59, 12.89], [-1.99, 5.19, 14.22], [-1.99, 10.71, 14.84], [-1.99, 2.07, 16.17], [0.0, 8.04, 16.48], [0.0, 0.01, 17.01], [-3.98, 4.68, 18.15], [-1.99, 7.61, 18.23], [0.0, 2.09, 18.93], [-1.99, 10.2, 19.01], [-1.99, 5.53, 20.15], [-1.99, 2.52, 20.68], [-3.98, 7.59, 20.99], [0.0, 5.19, 22.32], [0.0, 10.71, 22.94], [0.0, 2.07, 24.27], [-1.99, 8.04, 24.58], [-1.99, 0.01, 25.11], [-1.98, 4.67, 26.25], [-0.0, 7.62, 26.32], [-1.99, 2.09, 27.05], [-0.0, 10.2, 27.1], [-4.0, 5.5, 28.22], [-3.99, 2.49, 28.79], [-2.04, 7.54, 29.14], [-1.95, 5.09, 30.36], [-7.96, 10.69, 6.8], [-7.96, 2.1, 8.05], [1.98, 8.02, 8.39], [-9.95, 0.03, 8.93], [-9.95, 4.68, 10.06], [-7.96, 7.64, 10.15], [-9.95, 2.11, 10.83], [-7.96, 10.21, 10.94], [0.0, 5.53, 12.06], [0.0, 2.52, 12.58], [1.99, 7.59, 12.89], [-9.95, 5.19, 14.22], [1.99, 10.71, 14.84], [-9.95, 2.07, 16.17], [-7.96, 8.04, 16.48], [-7.96, 0.01, 17.01], [0.0, 4.68, 18.15], [1.99, 7.61, 18.23], [-7.96, 2.09, 18.93], [1.99, 10.2, 19.01], [1.99, 5.53, 20.15], [-9.95, 2.52, 20.68], [0.0, 7.59, 20.99], [-7.96, 5.19, 22.32], [-7.96, 10.71, 22.94], [-7.96, 2.07, 24.27], [1.99, 8.04, 24.58], [-5.97, 11.04, 25.1], [-9.95, 4.69, 26.23], [-7.96, 7.63, 26.33], [-9.95, 2.1, 27.0], [-7.95, 10.21, 27.11], [0.02, 5.54, 28.24], [0.03, 2.52, 28.79], [1.94, 7.64, 29.05], [-9.88, 5.31, 30.47], [-6.56, 9.18, 54.63], [-8.19, 8.06, 53.81], [-6.11, 1.2, 54.09], [-5.46, 9.92, 52.76], [-5.47, 5.84, 51.91], [0.65, 7.69, 52.25], [-1.61, 10.8, 52.26], [-3.52, 1.03, 52.27], [-3.22, 9.28, 52.52], [2.55, 9.21, 52.27], [-1.33, 6.71, 52.53], [1.73, 6.64, 50.53], [-0.4, 9.3, 50.84], [-2.31, 7.97, 50.82], [-8.27, 7.99, 50.46], [-6.35, 9.32, 50.48], [-4.2, 6.67, 50.39], [0.56, 9.95, 48.82], [0.6, 5.89, 48.64], [-5.28, 8.03, 48.77], [-3.27, 5.22, 48.76], [-1.47, 6.71, 48.8], [2.77, 9.32, 48.73], [-3.25, 9.2, 48.8], [-3.31, 1.19, 48.73], [-4.25, 6.65, 47.11], [-2.37, 3.8, 47.11], [-4.3, 2.47, 46.96], [-2.32, 7.98, 46.96], [-0.38, 9.32, 46.82], [1.72, 6.65, 46.82], [-1.36, 4.48, 45.15], [-5.26, 5.97, 45.15], [0.67, 7.99, 45.15], [-1.32, 10.74, 45.15], [-3.44, 1.15, 45.15], [-3.19, 9.3, 45.15], [2.69, 9.23, 45.15], [-1.35, 6.74, 45.16], [-6.24, 1.13, 43.49], [-0.38, 9.32, 43.49], [-2.31, 7.98, 43.35], [-4.31, 2.47, 43.35], [-2.37, 3.8, 43.2], [-4.25, 6.65, 43.2], [0.63, 10.0, 41.54], [-7.25, 0.45, 41.54], [-5.3, 7.99, 41.54], [-3.31, 5.22, 41.54], [-1.45, 6.67, 41.54], [2.79, 9.3, 41.54], [-3.28, 9.23, 41.54], [-3.34, 1.22, 41.54], [-4.25, 6.65, 39.88], [-6.35, 9.32, 39.88], [-4.3, 2.47, 39.73], [-2.32, 7.98, 39.73], [-0.38, 9.32, 39.58], [-6.24, 1.13, 39.58], [-5.39, 9.96, 37.88], [-5.35, 5.9, 38.03], [0.68, 8.02, 37.92], [-1.28, 10.74, 37.91], [-3.46, 1.19, 37.89], [-3.2, 9.33, 37.95], [2.71, 9.19, 37.89], [-1.33, 6.73, 37.94], [-6.18, 1.18, 36.26], [-0.37, 9.34, 36.21], [-2.29, 8.03, 36.21], [-4.26, 2.46, 35.88], [-6.41, 9.24, 35.88], [-4.22, 6.66, 36.15], [0.54, 9.95, 33.98], [-7.35, 0.47, 34.55], [-5.33, 7.72, 34.45], [-3.53, 5.32, 34.43], [-1.49, 6.58, 34.38], [2.74, 9.21, 34.18], [-3.41, 9.29, 34.43], [-3.29, 1.21, 34.14], [-4.14, 6.81, 32.65], [-2.22, 8.12, 32.87], [-0.57, 9.27, 32.1], [-2.58, 3.66, 54.63], [-4.21, 2.54, 53.81], [1.85, 6.72, 54.09], [-1.48, 4.4, 52.76], [-1.49, 0.32, 51.91], [-7.31, 2.17, 52.25], [-9.57, 5.28, 52.26], [-7.5, 6.55, 52.27], [0.76, 3.76, 52.52], [-5.41, 3.69, 52.27], [-9.29, 1.19, 52.53], [-6.23, 1.12, 50.53], [-8.36, 3.78, 50.84], [-10.27, 2.45, 50.82], [-4.29, 2.47, 50.46], [-2.37, 3.8, 50.48], [-0.22, 1.16, 50.39], [-7.4, 4.43, 48.82], [-7.37, 0.37, 48.64], [-1.3, 2.51, 48.77], [-7.25, 10.74, 48.76], [-9.43, 1.19, 48.8], [-5.19, 3.8, 48.73], [0.73, 3.68, 48.8], [-7.29, 6.71, 48.73], [-0.27, 1.13, 47.11], [-6.35, 9.32, 47.11], [-8.28, 7.98, 46.96], [-10.28, 2.47, 46.96], [-8.34, 3.8, 46.82], [-6.24, 1.13, 46.82], [-5.34, 10.0, 45.15], [-1.28, 0.45, 45.15], [-7.29, 2.47, 45.15], [-9.28, 5.22, 45.15], [-7.42, 6.67, 45.15], [0.8, 3.78, 45.15], [-5.27, 3.71, 45.15], [-9.31, 1.22, 45.16], [1.72, 6.65, 43.49], [-8.34, 3.8, 43.49], [-10.28, 2.47, 43.35], [-8.29, 7.98, 43.35], [-6.35, 9.32, 43.2], [-0.27, 1.13, 43.2], [-7.33, 4.48, 41.54], [0.71, 5.97, 41.54], [-1.32, 2.47, 41.54], [-7.29, 10.74, 41.54], [-9.41, 1.15, 41.54], [-5.18, 3.78, 41.54], [0.7, 3.71, 41.54], [-7.32, 6.74, 41.54], [-0.27, 1.13, 39.88], [-2.37, 3.8, 39.88], [-8.28, 7.98, 39.73], [-10.28, 2.47, 39.73], [-8.34, 3.8, 39.58], [1.72, 6.65, 39.58], [-1.42, 4.46, 37.88], [-1.39, 0.37, 38.04], [-7.27, 2.5, 37.92], [-9.25, 5.21, 37.94], [-7.44, 6.69, 37.89], [0.78, 3.8, 37.95], [-5.24, 3.69, 37.88], [-9.28, 1.19, 37.97], [1.74, 6.64, 36.3], [-8.35, 3.79, 36.22], [-10.26, 2.45, 36.24], [-8.31, 7.91, 35.9], [-2.35, 3.8, 35.84], [-0.28, 1.12, 36.16], [-7.34, 4.37, 34.07], [0.57, 5.87, 34.62], [-1.3, 2.19, 34.4], [-7.61, 10.74, 34.47], [-9.51, 0.93, 34.57], [-5.11, 3.77, 34.14], [0.61, 3.69, 34.31], [-7.32, 6.67, 34.15], [-0.12, 1.09, 32.6], [-10.13, 2.33, 32.94], [-8.18, 3.09, 32.32]], "largest_force_eV_per_A": 0.07}, "notes_on_the_results": {"warnings": ["ZnAl₂S₄'s bare levels, and so the dipole, are those of its partly filled plane, and may be far from a real surface's. So may the line-up, where the crystals hardly bond.", "Alone, the slab of ZnAl₂S₄ has rearranged, moving an atom of S by 1.3 Å. Its bare levels are that slab's, and the work is measured against it."]}, "run_times": ["structure search with the learned potential PET-MAD and D3 (276 atoms): 1,202 s on 16 vCPUs (AMD EPYC).", "r²SCAN+rVV10 potentials and edges of a bulk crystal in our DFT code, 2 runs (12 to 14 atoms): 11 to 13 s each on 16 vCPUs (Intel Xeon).", "HSE06 band edges of a bulk crystal in our DFT code, 2 runs (12 to 14 atoms): 12 to 47 s each on 16 vCPUs (AMD EPYC, Intel Xeon).", "r²SCAN+rVV10 relaxation of a slab in our DFT code, 3 runs (108 to 276 atoms): 198 to 3,183 s each on 16 vCPUs (Intel Xeon).", "r²SCAN+rVV10 single point of a slab in our DFT code, 3 runs (108 to 276 atoms): 75 to 871 s each on 16 vCPUs (Intel Xeon)."]}